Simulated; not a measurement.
{"material": "Ia-3 Dy₂O₃(110) on F-43m CdSe(110)", "family": "junctions of semiconductors and insulators", "design": {"substrate": "CdSe F-43m", "film": "Dy2O3", "fit": 1}, "method": "One abrupt interface between two stoichiometric slabs in vacuum, at 0 K, with the film strained to the substrate. Indices are on the axes of each space group's standard setting. Each crystal was relaxed beforehand in r²SCAN+rVV10 in VASP. The learned potential PET-MAD ranked its faces and endings, and with D3 chose the arrangement, and but for magnetic metals and some other magnets set the film's thinning and inner displacements and each slab's far face, which DFT holds as they are. r²SCAN+rVV10 in our DFT code (PAW, 480 eV, dipole correction) relaxed up to 6 Å on each side of the interface, and the same atoms of each slab alone, for up to three pairs of endings. The values are those of the pair with the highest work of separation less the cost of its two cuts, which is the potential's less what the bare slabs gain in DFT. Band edges are those of the unstrained bulk crystals in HSE06, plus any spin–orbit shift from r²SCAN in VASP, lined up by the atoms' potentials in each slab's middle, and followed to the interface along any field there.", "check_against_measurements": {"summary": "The valence offsets were compared with published measurements on 103 pairs, whatever face was measured, and the conduction offsets on 40, many of them derived from measured gaps. They were 0.91 and 0.93 eV off (root mean square). Half of the valence offsets were within 0.38 eV, but 19 missed by over 1 eV, and the worst by 3.9 eV. Sorted afterwards, those with a face that is said to be made neutral by a partly filled plane, or with a warning of a field, did no better than predicting no change, and those with a gap of over 6 eV were about 1.2 eV off. The work and the dipole are unchecked. About a fifth of the library was added after this comparison: most of its magnets, ordered alloys and semimetals, every crystal of over 24 atoms, and those with Pr, Nd or a noble gas.", "properties": {"valence offset": {"bar": "missed, with a mean error in a change of 0.92 eV, against a bar of 0.35 and 1.76 for predicting no change", "least_change_taken_as_resolved": "0.95 eV"}, "conduction offset": {"bar": "missed, with a mean error in a change of 0.70 eV, against a bar of 0.35 and 1.42 for predicting no change", "least_change_taken_as_resolved": "0.95 eV"}}}, "known_limit": "Where our DFT code holds a lanthanide's 4f shell in the core, it uses pslibrary's PAW files with an added f projector. That projector was set by agreement with VASP, so a repeat in VASP isn't wholly independent. Our DFT code often warns that a k-mesh, which is shifted off Γ, lacks the crystal's symmetry. For 107 bulk crystals with that warning, the HSE06 gaps were within 0.1 eV of VASP's. Its effect on the slabs is untested.", "warnings": ["The 4f electrons of Dy are held in the core, as for a trivalent atom, by pslibrary's PAW files with an added f projector that was set by agreement with VASP.", "Only those faces of Dy₂O₃ that have small cells were tried, so it may have one of lower energy.", "Nothing tests how far the two crystals would react in time, or whether this interface could be grown. Other faces, endings or oxygen contents can give very different values."], "substrate": {"formula": "CdSe", "space_group": "F-43m", "lattice_lengths_A": [6.111, 6.111, 6.111], "face": "(110)", "cells_in_the_ending": 1, "outer_planes_before_relaxing": "CdSe, CdSe at 2.2 Å", "on_the_relaxed_bare_face": "each element's outermost atom lies at a depth of 0.0 Å for Se and 0.7 Å for Cd", "hse06_gap_eV": 1.39, "r2scan_rvv10_gap_without_spin_orbit_coupling_eV": 1.01, "spin_orbit_coupling_included": true, "bare_ionisation_energy_eV": 6.19, "bare_electron_affinity_eV": 4.79}, "film": {"formula": "Dy2O3", "space_group": "Ia-3", "lattice_lengths_A": [10.57, 10.57, 10.57], "face": "(110)", "cells_in_the_ending": 1, "outer_planes_before_relaxing": "Dy₃O₃, DyO₃ at 0.4 Å, DyO₃ at 1.9 Å, Dy₃O₂ at 2.2 Å", "on_the_relaxed_bare_face": "each element's outermost atom lies at a depth of 0.0 Å for O and 0.1 Å for Dy", "note": "The lattice lengths are the unstrained crystal's, and the bare levels the strained film's.", "hse06_gap_eV": 5.49, "r2scan_rvv10_gap_without_spin_orbit_coupling_eV": 4.43, "spin_orbit_coupling_included": true, "bare_ionisation_energy_eV": 5.86, "bare_electron_affinity_eV": 0.37}, "fit": "2 cells of Dy₂O₃(110) on 6 of CdSe(110), with [001] along [1-1-1], in 158.4 Å² and 332 atoms; the film is strained by +0.1% and +0.1% in the plane and +0.0% along its normal", "values": {"valence_offset_eV": -1.11, "conduction_offset_eV": 2.99, "work_of_separation_J_per_m2": 0.68, "shortest_distance_across_A": 2.2, "interface_dipole_eV": -1.43, "alignment": "straddling (type I), with the lower conduction edge in CdSe and the higher valence edge in CdSe"}, "standard_errors": {}, "definitions": {"valence_offset_eV": "The film's valence edge less the substrate's.", "conduction_offset_eV": "The film's conduction edge less the substrate's.", "work_of_separation_J_per_m2": "The energy to part the interface into two relaxed slabs, with the film still strained.", "shortest_distance_across_A": "The shortest distance between an atom of the substrate and one of the film.", "interface_dipole_eV": "How far joining raises the film's levels against the substrate's, from where a common vacuum level puts them."}, "search": ["the learned potential PET-MAD, with D3's dispersion, relaxed 64 placings of 2 pairs of endings, and has a work of separation of 0.72 J/m² for this one", "CdSe ends, before relaxing and in one cell of its face, in CdSe, CdSe at 2.2 Å", "Dy₂O₃ ends, before relaxing and in one cell of its face, in Dy₃O₃, DyO₃ at 0.4 Å, DyO₃ at 1.9 Å, Dy₃O₂ at 2.2 Å", "the potential has no spin, and was given Y in place of Dy"], "other_endings": ["in the same DFT with Dy₂O₃ ending in DyO₃, Dy₃O₂ at 0.4 Å, O at 0.6 Å, Dy₃O₃ at 2.1 Å, which ranks 0.06 J/m² behind: valence offset −1.03 eV, conduction offset +3.07 eV, dipole −1.15 eV and work of separation 0.62 J/m², with a bare ionisation energy of 6.07 eV for Dy₂O₃ and O–Cd nearest across (its joined cell's furthest atom, of Cd, moved 1.09 Å)"], "bonding": "shortest distance across 2.20 Å (O–Cd, the film's atom first); contacts within 1.17 times their covalent radii and 0.7 Å of both atoms' shortest: O–Cd 3.2 per nm² at 2.20–2.33 Å, Dy–Se 5.0 per nm² at 2.90–3.42 Å, Dy–Cd 0.6 per nm² at 3.51 Å", "structure": {"cell_A": [[8.642, 6.111, 0.0], [-8.642, 12.222, 0.0], [0.0, 0.0, 56.0]], "symbols": "Cd Se Cd Se Cd Se Cd Se Cd Se Cd Se Cd Se Cd Se Cd Se Cd Se Cd Se Cd Se Cd Se Cd Se Cd Se Cd Se Cd Se Cd Se Cd Se Cd Se Cd Se Cd Se Cd Se Cd Se Cd Se Cd Se Cd Se Cd Se Cd Se Cd Se Cd Se Cd Se Cd Se Cd Se Cd Se Cd Se Cd Se Cd Se Cd Se Cd Se Cd Se Cd Se Cd Se Cd Se Cd Se Cd Se Cd Se Cd Se Cd Se Cd Se Cd Se Cd Se Cd Se Cd Se Cd Se Cd Se Cd Se Cd Se Cd Se Cd Se Cd Se Cd Se Cd Se Cd Se Cd Se Cd Se O Dy O O Dy Dy O O Dy O Dy O O O Dy Dy O O O Dy O Dy O O Dy Dy O O Dy O Dy O O O Dy Dy O O O Dy O Dy O O Dy Dy O O Dy O Dy O O O Dy Dy O O O Dy O Dy O O Dy Dy O O Dy O Dy O O O Dy Dy O O O Dy O Dy O O Dy Dy O O Dy O Dy O O O Dy Dy O O O Dy O Dy O O Dy Dy O O Dy O Dy O O O Dy Dy O O O Dy O Dy O O Dy Dy O O Dy O Dy O O O Dy Dy O O O Dy O Dy O O Dy Dy O O Dy O Dy O O O Dy Dy O O O Dy O Dy O O Dy Dy O O Dy O Dy O O O Dy Dy O O O Dy O Dy O O Dy Dy O O Dy O Dy O O O Dy Dy O O O Dy", "substrate_atoms": 132, "positions_from_the_learned_potential_A": [[-4.32, 6.59, 8.13], [-2.15, 7.8, 7.39], [-2.16, 9.18, 9.62], [-4.32, 10.71, 9.79], [-4.32, 6.15, 11.95], [-2.16, 7.68, 11.86], [-2.16, 9.17, 14.05], [-4.32, 10.69, 14.05], [4.32, 12.22, 16.21], [-2.16, 7.64, 16.21], [-2.16, 9.17, 18.37], [-4.32, 10.69, 18.37], [4.32, 12.22, 20.53], [-2.16, 7.64, 20.53], [-2.16, 9.17, 22.69], [-4.32, 10.69, 22.69], [-4.4, 6.36, 24.59], [-2.18, 7.73, 24.95], [-2.3, 9.25, 27.2], [-4.31, 10.95, 27.33], [-4.14, 6.29, 28.0], [-2.24, 7.48, 29.22], [-4.32, 12.7, 8.13], [-2.15, 13.91, 7.39], [-2.16, 15.29, 9.62], [4.32, 4.6, 9.79], [-4.32, 12.26, 11.95], [-2.16, 13.8, 11.86], [-2.16, 15.28, 14.05], [4.32, 4.58, 14.05], [-4.32, 12.22, 16.21], [-2.16, 13.75, 16.21], [-2.16, 15.28, 18.37], [4.32, 4.58, 18.37], [-4.32, 12.22, 20.53], [-2.16, 13.75, 20.53], [-2.16, 15.28, 22.69], [4.32, 4.58, 22.69], [-4.31, 12.2, 24.92], [-2.16, 13.76, 24.87], [-2.14, 15.23, 27.07], [4.33, 4.52, 27.23], [-4.77, 12.02, 29.83], [-2.05, 13.61, 29.19], [0.0, 0.48, 8.13], [2.17, 1.69, 7.39], [2.17, 3.07, 9.62], [0.0, 4.6, 9.79], [0.01, 0.04, 11.95], [2.16, 1.57, 11.86], [2.16, 3.06, 14.05], [-0.0, 4.58, 14.05], [0.0, 0.0, 16.21], [-6.48, 13.75, 16.21], [2.16, 3.06, 18.37], [-0.0, 4.58, 18.37], [-0.0, 0.0, 20.53], [2.16, 1.53, 20.53], [2.16, 3.06, 22.69], [-0.0, 4.58, 22.69], [-8.6, 12.17, 24.89], [-6.46, 13.75, 24.9], [2.17, 2.88, 27.18], [0.12, 4.62, 27.04], [8.19, 6.62, 29.01], [1.93, 1.61, 29.48], [0.0, 6.59, 8.13], [2.17, 7.8, 7.39], [2.17, 9.18, 9.62], [0.0, 10.71, 9.79], [0.01, 6.15, 11.95], [2.16, 7.68, 11.86], [2.16, 9.17, 14.05], [0.0, 10.69, 14.05], [0.0, 6.11, 16.21], [2.16, 7.64, 16.21], [2.16, 9.17, 18.37], [0.0, 10.69, 18.37], [0.0, 6.11, 20.53], [2.16, 7.64, 20.53], [2.16, 9.17, 22.69], [0.0, 10.69, 22.69], [-0.05, 6.12, 24.85], [2.19, 7.5, 24.73], [2.12, 8.96, 26.88], [-0.0, 10.57, 26.92], [0.07, 6.27, 29.12], [2.28, 7.74, 29.12], [0.0, 12.7, 8.13], [2.17, 13.91, 7.39], [-6.48, 9.18, 9.62], [0.0, 16.82, 9.79], [0.01, 12.26, 11.95], [2.16, 13.8, 11.86], [2.16, 15.28, 14.05], [-0.0, 16.8, 14.05], [0.0, 12.22, 16.21], [2.16, 13.75, 16.21], [2.16, 15.28, 18.37], [-0.0, 16.8, 18.37], [0.0, 12.22, 20.53], [2.16, 13.75, 20.53], [2.16, 15.28, 22.69], [-0.0, 16.8, 22.69], [-0.02, 12.22, 24.81], [2.06, 13.9, 24.92], [-6.46, 9.5, 27.0], [-0.1, 16.93, 27.18], [0.2, 12.65, 28.43], [2.43, 13.76, 28.86], [4.33, 6.59, 8.13], [6.49, 7.8, 7.39], [-2.16, 3.07, 9.62], [4.32, 10.71, 9.79], [4.33, 6.15, 11.95], [6.49, 7.68, 11.86], [-2.16, 3.06, 14.05], [4.32, 10.69, 14.05], [4.32, 6.11, 16.21], [6.48, 7.64, 16.21], [-2.16, 3.06, 18.37], [4.32, 10.69, 18.37], [4.32, 6.11, 20.53], [6.48, 7.64, 20.53], [-2.16, 3.06, 22.69], [4.32, 10.69, 22.69], [4.32, 5.94, 24.98], [6.48, 7.49, 24.72], [-2.04, 3.25, 26.51], [4.23, 10.52, 26.4], [4.62, 6.31, 29.22], [6.23, 8.28, 28.85], [-0.27, 8.05, 48.61], [1.64, 3.08, 48.42], [1.89, 5.24, 48.54], [5.74, 7.68, 48.38], [-0.3, 5.9, 48.24], [4.02, 8.93, 48.21], [2.13, 10.08, 48.34], [-2.47, 15.55, 48.03], [-2.28, 8.66, 48.06], [-0.36, 3.58, 48.0], [0.91, 8.78, 46.89], [5.06, 9.95, 46.66], [2.72, 3.33, 46.6], [3.05, 7.9, 46.62], [2.66, 5.67, 46.5], [-1.7, 11.74, 46.58], [4.85, 5.3, 46.36], [0.5, 6.55, 46.32], [-1.14, 9.56, 46.36], [-3.67, 15.23, 46.26], [-0.34, 12.61, 44.95], [3.84, 9.11, 44.83], [1.59, 9.7, 44.87], [-2.16, 6.65, 44.68], [-2.48, 8.9, 44.61], [1.82, 2.79, 44.6], [5.82, 8.1, 44.55], [2.06, 5.05, 44.38], [-0.19, 5.65, 44.38], [-4.66, 14.32, 44.29], [-1.28, 11.76, 42.98], [4.79, 5.17, 42.91], [3.18, 8.23, 42.9], [-1.19, 9.43, 42.82], [1.02, 9.09, 42.75], [-3.3, 15.21, 42.74], [0.6, 6.89, 42.67], [0.92, 11.42, 42.59], [-1.42, 4.79, 42.58], [2.77, 6.04, 42.5], [4.07, 11.15, 41.2], [6.01, 6.04, 41.12], [-2.45, 11.42, 41.11], [1.69, 4.79, 40.97], [3.98, 8.9, 40.88], [-0.33, 5.84, 40.88], [-2.36, 6.89, 40.79], [1.78, 9.43, 40.64], [1.96, 11.76, 40.64], [3.9, 6.65, 40.56], [-3.44, 14.81, 39.25], [0.75, 6.9, 39.17], [-1.6, 9.43, 39.16], [-1.27, 4.79, 39.08], [-1.7, 11.76, 39.01], [2.63, 5.64, 39.01], [0.52, 11.42, 38.93], [4.79, 9.57, 38.85], [3.18, 3.46, 38.84], [0.6, 9.09, 38.77], [3.99, 6.51, 37.46], [-0.47, 6.04, 37.38], [-2.73, 15.81, 37.37], [2.14, 9.7, 37.23], [1.82, 2.78, 37.14], [-2.5, 8.9, 37.14], [1.51, 5.04, 37.05], [-2.26, 11.15, 36.91], [4.12, 8.7, 36.9], [-0.34, 8.23, 36.82], [3.05, 5.67, 35.5], [0.45, 11.28, 35.44], [-1.14, 5.12, 35.44], [3.15, 3.31, 35.4], [-3.3, 15.24, 35.24], [1.04, 9.07, 35.26], [4.95, 9.95, 35.22], [5.27, 5.33, 35.03], [2.91, 7.87, 35.17], [-1.56, 12.18, 35.06], [-0.14, 8.0, 33.66], [1.72, 2.93, 33.68], [1.8, 5.25, 33.72], [6.03, 7.84, 33.4], [-0.35, 5.78, 33.39], [3.98, 8.97, 33.35], [1.95, 9.94, 33.3], [-2.58, 15.55, 33.04], [-2.29, 8.76, 33.13], [-0.4, 3.53, 33.03], [0.95, 8.58, 31.82], [5.2, 10.09, 31.8], [2.98, 3.35, 31.99], [2.96, 7.55, 32.14], [2.57, 5.54, 31.67], [-1.68, 11.77, 31.64], [4.84, 5.22, 31.13], [0.44, 6.24, 31.33], [-0.86, 9.8, 31.5], [-3.75, 15.14, 31.29], [-0.27, 17.21, 48.61], [1.64, 12.25, 48.42], [1.89, 14.41, 48.54], [-2.9, 10.74, 48.38], [-0.3, 15.07, 48.24], [-4.62, 11.99, 48.21], [-6.51, 13.14, 48.34], [-2.47, 6.39, 48.03], [6.36, 5.6, 48.06], [-0.36, 12.75, 48.0], [-7.73, 11.84, 46.89], [-3.58, 13.0, 46.66], [2.72, 12.5, 46.6], [-5.59, 10.95, 46.62], [-5.99, 8.72, 46.5], [-1.7, 2.57, 46.58], [-3.79, 8.36, 46.36], [0.5, 15.72, 46.32], [7.5, 6.51, 46.36], [-3.67, 6.06, 46.26], [-0.34, 3.45, 44.95], [-4.8, 12.16, 44.83], [-7.06, 12.76, 44.87], [-2.16, 15.81, 44.68], [6.16, 5.85, 44.61], [1.82, 11.95, 44.6], [-2.82, 11.15, 44.55], [2.06, 14.21, 44.38], [-0.19, 14.81, 44.38], [3.99, 11.27, 44.29], [-1.28, 2.59, 42.98], [-3.85, 8.23, 42.91], [-5.46, 11.28, 42.9], [7.45, 6.37, 42.82], [-7.62, 12.15, 42.75], [-3.3, 6.04, 42.74], [0.6, 16.06, 42.67], [0.92, 2.25, 42.59], [-1.42, 13.95, 42.58], [-5.87, 9.09, 42.5], [-4.57, 14.21, 41.2], [-2.64, 9.09, 41.12], [6.19, 8.37, 41.11], [1.69, 13.96, 40.97], [-4.66, 11.95, 40.88], [-0.33, 15.01, 40.88], [-2.36, 16.06, 40.79], [-6.86, 12.48, 40.64], [1.96, 2.59, 40.64], [-4.74, 9.7, 40.56], [-3.44, 5.65, 39.25], [0.75, 16.06, 39.17], [7.05, 6.38, 39.16], [-1.27, 13.96, 39.08], [-1.7, 2.59, 39.01], [-6.02, 8.7, 39.01], [0.52, 2.26, 38.93], [-3.85, 12.62, 38.85], [3.18, 12.62, 38.84], [-8.04, 12.15, 38.77], [-4.65, 9.57, 37.46], [-0.47, 15.21, 37.38], [-2.73, 6.64, 37.37], [-6.5, 12.75, 37.23], [1.82, 11.95, 37.14], [6.14, 5.84, 37.14], [1.51, 14.21, 37.05], [6.38, 8.1, 36.91], [-4.52, 11.76, 36.9], [-0.34, 17.4, 36.82], [-5.58, 8.69, 35.5], [0.46, 2.09, 35.46], [-1.16, 14.36, 35.41], [3.14, 12.47, 35.36], [-3.29, 6.04, 35.28], [-7.63, 12.13, 35.27], [-3.73, 13.02, 35.17], [-3.35, 8.39, 35.12], [-5.74, 10.89, 35.11], [-1.56, 2.96, 35.04], [-0.31, 17.31, 33.68], [1.68, 12.13, 33.63], [1.81, 14.47, 33.7], [-2.61, 10.96, 33.47], [-0.34, 15.04, 33.33], [-4.69, 11.93, 33.36], [-6.69, 12.95, 33.35], [-2.5, 6.41, 33.21], [6.25, 5.66, 32.95], [-0.44, 12.78, 33.03], [-7.76, 11.7, 31.81], [-3.64, 12.93, 31.65], [2.79, 12.5, 31.82], [-5.63, 10.91, 31.55], [-6.06, 8.69, 31.61], [-1.73, 2.64, 31.62], [-3.92, 8.39, 31.83], [0.52, 15.71, 31.47], [7.63, 6.62, 31.3], [-3.79, 6.16, 31.5]], "relaxed_positions_A": [[-4.32, 6.59, 8.13], [-2.15, 7.8, 7.39], [-2.16, 9.18, 9.62], [-4.32, 10.71, 9.79], [-4.32, 6.15, 11.95], [-2.16, 7.68, 11.86], [-2.16, 9.17, 14.05], [-4.32, 10.69, 14.05], [4.32, 12.22, 16.21], [-2.16, 7.64, 16.21], [-2.16, 9.17, 18.37], [-4.32, 10.69, 18.37], [4.32, 12.22, 20.53], [-2.16, 7.64, 20.53], [-2.16, 9.17, 22.69], [-4.32, 10.69, 22.69], [-4.41, 6.36, 24.6], [-2.18, 7.73, 24.93], [-2.3, 9.24, 27.19], [-4.31, 10.93, 27.34], [-4.18, 6.32, 28.01], [-2.23, 7.47, 29.2], [-4.32, 12.7, 8.13], [-2.15, 13.91, 7.39], [-2.16, 15.29, 9.62], [4.32, 4.6, 9.79], [-4.32, 12.26, 11.95], [-2.16, 13.8, 11.86], [-2.16, 15.28, 14.05], [4.32, 4.58, 14.05], [-4.32, 12.22, 16.21], [-2.16, 13.75, 16.21], [-2.16, 15.28, 18.37], [4.32, 4.58, 18.37], [-4.32, 12.22, 20.53], [-2.16, 13.75, 20.53], [-2.16, 15.28, 22.69], [4.32, 4.58, 22.69], [-4.31, 12.19, 24.94], [-2.17, 13.76, 24.86], [-2.15, 15.22, 27.07], [4.33, 4.52, 27.24], [-4.76, 12.03, 29.87], [-2.09, 13.59, 29.17], [0.0, 0.48, 8.13], [2.17, 1.69, 7.39], [2.17, 3.07, 9.62], [0.0, 4.6, 9.79], [0.01, 0.04, 11.95], [2.16, 1.57, 11.86], [2.16, 3.06, 14.05], [0.0, 4.58, 14.05], [0.0, 0.0, 16.21], [-6.48, 13.75, 16.21], [2.16, 3.06, 18.37], [0.0, 4.58, 18.37], [0.0, 0.0, 20.53], [2.16, 1.53, 20.53], [2.16, 3.06, 22.69], [0.0, 4.58, 22.69], [-8.6, 12.17, 24.9], [-6.46, 13.74, 24.89], [2.19, 2.86, 27.18], [0.15, 4.61, 27.03], [8.18, 6.62, 29.04], [1.93, 1.59, 29.47], [0.0, 6.59, 8.13], [2.17, 7.8, 7.39], [2.17, 9.18, 9.62], [0.0, 10.71, 9.79], [0.01, 6.15, 11.95], [2.16, 7.68, 11.86], [2.16, 9.17, 14.05], [0.0, 10.69, 14.05], [0.0, 6.11, 16.21], [2.16, 7.64, 16.21], [2.16, 9.17, 18.37], [0.0, 10.69, 18.37], [0.0, 6.11, 20.53], [2.16, 7.64, 20.53], [2.16, 9.17, 22.69], [0.0, 10.69, 22.69], [-0.05, 6.12, 24.87], [2.18, 7.5, 24.72], [2.13, 8.97, 26.88], [-0.01, 10.56, 26.91], [0.09, 6.26, 29.13], [2.28, 7.75, 29.12], [0.0, 12.7, 8.13], [2.17, 13.91, 7.39], [-6.48, 9.18, 9.62], [0.0, 16.82, 9.79], [0.01, 12.26, 11.95], [2.16, 13.8, 11.86], [2.16, 15.28, 14.05], [0.0, 16.8, 14.05], [0.0, 12.22, 16.21], [2.16, 13.75, 16.21], [2.16, 15.28, 18.37], [0.0, 16.8, 18.37], [0.0, 12.22, 20.53], [2.16, 13.75, 20.53], [2.16, 15.28, 22.69], [0.0, 16.8, 22.69], [-0.02, 12.22, 24.82], [2.06, 13.9, 24.92], [-6.47, 9.49, 27.02], [-0.11, 16.93, 27.19], [0.17, 12.65, 28.42], [2.4, 13.76, 28.89], [4.33, 6.59, 8.13], [6.49, 7.8, 7.39], [-2.16, 3.07, 9.62], [4.32, 10.71, 9.79], [4.33, 6.15, 11.95], [6.49, 7.68, 11.86], [-2.16, 3.06, 14.05], [4.32, 10.69, 14.05], [4.32, 6.11, 16.21], [6.48, 7.64, 16.21], [-2.16, 3.06, 18.37], [4.32, 10.69, 18.37], [4.32, 6.11, 20.53], [6.48, 7.64, 20.53], [-2.16, 3.06, 22.69], [4.32, 10.69, 22.69], [4.32, 5.94, 24.99], [6.48, 7.49, 24.72], [-2.03, 3.25, 26.53], [4.24, 10.53, 26.41], [4.61, 6.33, 29.26], [6.23, 8.3, 28.86], [-0.27, 8.04, 48.6], [1.64, 3.07, 48.41], [1.89, 5.23, 48.53], [5.75, 7.67, 48.38], [-0.3, 5.89, 48.23], [4.02, 8.92, 48.2], [2.14, 10.07, 48.33], [-2.46, 15.54, 48.02], [-2.27, 8.65, 48.05], [-0.35, 3.57, 47.99], [0.91, 8.77, 46.89], [5.07, 9.94, 46.65], [2.73, 3.32, 46.59], [3.06, 7.88, 46.61], [2.66, 5.66, 46.5], [-1.69, 11.73, 46.58], [4.86, 5.29, 46.35], [0.51, 6.54, 46.31], [-1.13, 9.55, 46.35], [-3.67, 15.22, 46.25], [-0.34, 12.6, 44.94], [3.84, 9.1, 44.82], [1.59, 9.69, 44.86], [-2.16, 6.63, 44.67], [-2.48, 8.89, 44.6], [1.82, 2.78, 44.59], [5.83, 8.09, 44.54], [2.06, 5.04, 44.37], [-0.19, 5.63, 44.37], [-4.65, 14.31, 44.28], [-1.28, 11.75, 42.98], [4.79, 5.16, 42.9], [3.18, 8.22, 42.89], [-1.19, 9.42, 42.81], [1.02, 9.08, 42.74], [-3.29, 15.19, 42.74], [0.6, 6.88, 42.66], [0.92, 11.41, 42.58], [-1.42, 4.78, 42.57], [2.77, 6.03, 42.5], [4.07, 11.14, 41.19], [6.01, 6.03, 41.11], [-2.45, 11.41, 41.1], [1.69, 4.78, 40.96], [3.99, 8.89, 40.87], [-0.33, 5.83, 40.87], [-2.35, 6.88, 40.78], [1.78, 9.42, 40.64], [1.97, 11.75, 40.63], [3.9, 6.63, 40.55], [-3.44, 14.8, 39.24], [0.75, 6.89, 39.16], [-1.59, 9.42, 39.16], [-1.27, 4.78, 39.08], [-1.69, 11.75, 39.0], [2.63, 5.63, 39.0], [0.52, 11.41, 38.92], [4.79, 9.56, 38.85], [3.18, 3.45, 38.84], [0.61, 9.08, 38.76], [4.0, 6.5, 37.45], [-0.47, 6.03, 37.37], [-2.73, 15.8, 37.36], [2.14, 9.69, 37.22], [1.83, 2.77, 37.13], [-2.49, 8.89, 37.13], [1.51, 5.03, 37.05], [-2.26, 11.14, 36.9], [4.13, 8.69, 36.89], [-0.34, 8.22, 36.81], [3.06, 5.66, 35.51], [0.45, 11.26, 35.44], [-1.13, 5.11, 35.43], [3.15, 3.31, 35.39], [-3.3, 15.23, 35.24], [1.05, 9.07, 35.27], [4.95, 9.94, 35.23], [5.27, 5.32, 35.03], [2.91, 7.86, 35.16], [-1.56, 12.17, 35.06], [-0.13, 7.99, 33.66], [1.72, 2.92, 33.7], [1.81, 5.24, 33.72], [6.04, 7.83, 33.41], [-0.35, 5.77, 33.4], [3.99, 8.97, 33.37], [1.96, 9.93, 33.31], [-2.57, 15.55, 33.06], [-2.28, 8.75, 33.14], [-0.38, 3.52, 33.04], [0.96, 8.57, 31.84], [5.22, 10.09, 31.83], [3.01, 3.34, 32.01], [2.97, 7.54, 32.15], [2.57, 5.52, 31.69], [-1.67, 11.75, 31.66], [4.84, 5.21, 31.14], [0.46, 6.23, 31.33], [-0.87, 9.79, 31.54], [-3.73, 15.14, 31.31], [-0.27, 17.2, 48.6], [1.64, 12.24, 48.41], [1.89, 14.4, 48.53], [-2.89, 10.73, 48.38], [-0.3, 15.06, 48.23], [-4.62, 11.98, 48.2], [-6.5, 13.13, 48.33], [-2.46, 6.38, 48.02], [6.37, 5.59, 48.05], [-0.35, 12.74, 47.99], [-7.73, 11.82, 46.89], [-3.58, 12.99, 46.65], [2.73, 12.49, 46.59], [-5.59, 10.94, 46.61], [-5.98, 8.71, 46.5], [-1.69, 2.56, 46.58], [-3.79, 8.35, 46.35], [0.51, 15.71, 46.31], [7.51, 6.49, 46.35], [-3.67, 6.05, 46.25], [-0.34, 3.43, 44.94], [-4.8, 12.15, 44.82], [-7.05, 12.74, 44.86], [-2.16, 15.8, 44.67], [6.16, 5.84, 44.6], [1.82, 11.94, 44.59], [-2.82, 11.14, 44.54], [2.06, 14.2, 44.37], [-0.19, 14.8, 44.37], [3.99, 11.26, 44.28], [-1.28, 2.58, 42.98], [-3.85, 8.22, 42.9], [-5.46, 11.27, 42.89], [7.45, 6.36, 42.81], [-7.62, 12.14, 42.74], [-3.29, 6.03, 42.74], [0.6, 16.05, 42.66], [0.92, 2.24, 42.58], [-1.42, 13.94, 42.57], [-5.87, 9.08, 42.5], [-4.57, 14.2, 41.19], [-2.63, 9.08, 41.11], [6.19, 8.36, 41.1], [1.69, 13.95, 40.96], [-4.65, 11.94, 40.87], [-0.33, 15.0, 40.87], [-2.35, 16.05, 40.78], [-6.86, 12.47, 40.64], [1.97, 2.58, 40.63], [-4.74, 9.69, 40.55], [-3.44, 5.64, 39.24], [0.75, 16.05, 39.16], [7.05, 6.37, 39.16], [-1.27, 13.95, 39.08], [-1.69, 2.58, 39.0], [-6.01, 8.69, 39.0], [0.52, 2.25, 38.92], [-3.85, 12.61, 38.85], [3.18, 12.61, 38.84], [-8.03, 12.14, 38.76], [-4.65, 9.55, 37.45], [-0.47, 15.19, 37.37], [-2.73, 6.63, 37.36], [-6.5, 12.74, 37.22], [1.83, 11.94, 37.13], [6.15, 5.83, 37.13], [1.51, 14.2, 37.05], [6.38, 8.09, 36.9], [-4.52, 11.75, 36.89], [-0.34, 17.39, 36.81], [-5.57, 8.68, 35.51], [0.46, 2.08, 35.46], [-1.16, 14.35, 35.41], [3.14, 12.46, 35.35], [-3.29, 6.03, 35.28], [-7.63, 12.12, 35.28], [-3.73, 13.0, 35.18], [-3.35, 8.38, 35.12], [-5.75, 10.87, 35.11], [-1.56, 2.95, 35.04], [-0.31, 17.3, 33.68], [1.68, 12.13, 33.64], [1.81, 14.47, 33.7], [-2.61, 10.96, 33.48], [-0.34, 15.03, 33.35], [-4.69, 11.92, 33.38], [-6.68, 12.94, 33.36], [-2.5, 6.41, 33.22], [6.26, 5.65, 32.96], [-0.43, 12.77, 33.04], [-7.76, 11.69, 31.84], [-3.62, 12.93, 31.67], [2.82, 12.49, 31.85], [-5.63, 10.9, 31.57], [-6.05, 8.68, 31.64], [-1.73, 2.63, 31.64], [-3.9, 8.39, 31.83], [0.52, 15.7, 31.48], [7.64, 6.6, 31.3], [-3.77, 6.16, 31.49]], "largest_force_eV_per_A": 0.047}, "run_times": ["structure search with the learned potential PET-MAD and D3 (332 atoms): 1,148 s on 16 vCPUs (AMD EPYC).", "r²SCAN+rVV10 potentials and edges of a bulk crystal in our DFT code, 2 runs (2 to 40 atoms): 6 to 9 s each on 16 vCPUs (AMD EPYC, Intel Xeon).", "HSE06 band edges of a bulk crystal in our DFT code (2 atoms): 11 s on 16 vCPUs (Intel Xeon).", "HSE06 band edges of a bulk crystal in our DFT code (40 atoms): 116 s on 60 vCPUs (AMD EPYC).", "r²SCAN+rVV10 relaxation of a slab in our DFT code, 2 runs (332 atoms): 2,049 to 2,212 s each on 60 vCPUs (Intel Xeon).", "r²SCAN+rVV10 single point of a slab in our DFT code, 2 runs (332 atoms): 615 to 775 s each on 60 vCPUs (Intel Xeon).", "r²SCAN+rVV10 relaxation of a slab in our DFT code, 3 runs (132 to 200 atoms): 83 to 446 s each on 16 vCPUs (AMD EPYC, Intel Xeon).", "r²SCAN+rVV10 single point of a slab in our DFT code, 3 runs (132 to 200 atoms): 77 to 143 s each on 16 vCPUs (AMD EPYC, Intel Xeon)."]}